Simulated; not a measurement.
{"formula": "SrY5Ag6", "space_group": "Cmmm", "property": "orbital make-up of the electronic states", "method": {"name": "r²SCAN, with Löwdin's projections of the states", "program": "our DFT code", "known_error": "In our tests on 61 crystals, our DFT code and VASP agreed within 0.05 eV on a centre and 1 point on a share nine times in ten, but another choice of orbitals often changes a share by 10 to 60% of itself, and typically moves a centre by 0.1 eV, or by 0.3 for an early metal's d and 0.7 for a metal's p."}, "notes": ["Our DFT code projects the states on free atoms' orbitals, made orthogonal by Löwdin's method, and our own script averages over energy, so counts and shares are approximate.", "A shell's centre is the mean energy of the middle 80% of its filled states, over all its element's atoms, and its marks are the means around their 10% and 90% points. Its count includes its share of the bonds, so a formally empty shell has one too.", "Energies are from the Fermi level, and states are counted down to −12 eV, or −17 for Y 4d. A shell may have gaps between its marks, so its centre is a mean and needn't be a level. Weight in a distant band can pull a mark far out, and the centre too.", "Densities of states are of both spins, and are converged to about 5%, except beside narrow peaks and in dips. Those at the Fermi level are averaged over about 0.1 eV, so beside a steep edge they take in its tail.", "The rest of the states lies in shells that aren't named, such as most elements' outer s, or in no orbital, as between the atoms. Most metals' empty p shells aren't projected on, so their neighbours' counts and shares take in part of that weight.", "The empty d shell of Sr is projected on for the shares, and not for the counts.", "The d shells of Sr and Y are wide enough to take in part of the neighbours' states, so their weight in the filled states and at the Fermi level can be too high."], "structure": {"cell": {"a": 5.162, "b": 15.535, "c": 7.353}, "sites": [["Sr", "2a", 0, 0, 0], ["Y", "2d", 0, 0, 0.5], ["Y", "4i", 0, 0.3321, 0], ["Y", "4j", 0, 0.3348, 0.5], ["Ag", "4l", 0, 0.5, 0.2697], ["Ag", "8n", 0, 0.1737, 0.259]], "relaxed_in": "r²SCAN", "starting_structure": "a guess, made by putting other elements into a known structure and scaling its cell"}, "values": {"filled_shells": {"Y 4d": {"electrons_per_atom": 2.2, "centre_eV": -1.81, "lower_mark_eV": -5.2, "upper_mark_eV": -0.2}, "Ag 4d": {"electrons_per_atom": 9.8, "centre_eV": -5.17, "lower_mark_eV": -5.5, "upper_mark_eV": -4.7}}, "states_at_the_fermi_level_per_eV_per_atom": 0.61, "mean_states_per_eV_per_atom_in_ranges_from_the_fermi_level": {"−1.5 to 0 eV": 0.55, "−0.3 to 0 eV": 0.64, "0 to 0.3 eV": 0.62, "0 to 1.5 eV": 0.78}, "shares_at_the_fermi_level_percent": {"Y 4d": 59, "Sr 4d": 8, "Ag 4d": 5, "the rest": 28}, "states_at_the_fermi_level_per_eV_per_atom_of_its_element": {"Sr 4d": 0.62, "Y 4d": 0.87, "Ag 4d": 0.056}}, "ground_state": {"method": "r²SCAN", "program": "our DFT code", "energy_above_hull_meV_per_atom": 29, "magnetic_order": "none"}, "notes_on_the_results": {"notes": ["Within 1.5 eV of the Fermi level the density of states, per eV and atom and averaged over about 0.1 eV, is highest (1.50) at +0.75 eV. It stays above half of that from +0.43 to +1.08 eV. Within 1.5 eV of the Fermi level it is lowest (0.18) at the lower end of that range."]}, "run_times": {"this_property": ["Our DFT code, r²SCAN single point with density of states, 2 runs (12 atoms, 245 k-points, 1,764-point k-mesh for the density of states): 54 to 59 s each on 16 vCPUs.", "Of these, the runs added for the analysis of the shells (methods run: r²SCAN) used 16 vCPU-minutes.", "Of these, the runs added for the analysis of the Fermi level (methods run: r²SCAN) used 14 vCPU-minutes.", "A calculation may also rest on runs that weren't added for it."]}}